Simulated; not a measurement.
{"property": "binding of a point defect to a dislocation", "host": "Au", "host_structure": "fcc", "dislocation": "1/2⟨110⟩ edge dislocation", "burgers_vector": "1/2⟨110⟩, 2.89 Å long", "line": "⟨112⟩", "glide_plane": "{111}", "defect": "Ir in place of Au", "series": ["Substitutes for Au, and its vacancy, at the 1/2⟨110⟩ edge dislocation in Au, by defect", "Ir in place of Au at the dislocations of Au, by dislocation", "Substitutional Ir at the 1/2⟨110⟩ edge dislocation in fcc elements, by host"], "definition": "The defect's energy in the perfect crystal less that at its best place found at the core, each over the same cell without it, so that a positive value means attraction. The defect is defined by the atoms added and removed, and may take any shape.", "cell": "A periodic cell of 744 atoms, 10.0 Å long along the line, has two straight dislocations of opposite sign. Each lies 26 Å from the nearest other, and the cell was strained to cancel its mean normal stresses across the line, which leaves shear stresses of up to 0.5 GPa. Like dislocations repeat every 45 Å on a glide plane, which makes a split or spread core narrower than a lone one. One dislocation takes the defect.", "method": "Plane-wave PAW DFT in our DFT code, at 0 K, with no vibrations or spin–orbit coupling. Every run has a cutoff of 330 eV (the middle of its fade, and below the program's default for many elements), with our DFT code's larger frozen core for Au, and Gaussian smearing of 0.25 eV. PBEsol relaxed the structures, at its own lattice. The values in r²SCAN and RPBE are single points on those, scaled to each one's own volume. Each supercell's energy follows our DFT code's search for lower electronic states, magnetic ones included. The reference is a perfect supercell of 288 atoms with the same length along the line. Forces are under 0.02 eV/Å, with the atoms over 12 Å across the line from the defect held, on a 1×1×2 k-mesh that is shifted by a quarter step. Half-shifted meshes of 2×2×6 and 3×3×6 in the two cells, run from the same moments with no new search, change PBEsol's binding by -0.09 eV, which is added to each method's value. They also decide between places within 0.08 eV.", "search": "At the core the learned potential PET-MAD made 38 relaxations, from unlike sites and from random leaps. DFT relaxed 6 structures: the lowest of those and some sites picked for their strain or bonding. The perfect crystal was searched likewise, with 1 in DFT.", "known_errors": "This kind of calculation narrowly missed its check against measurements. r²SCAN gave 9 of 13 bindings within a factor of 1.5 (median error 18%), while H in Al, N in Fe, O in Ta and Ag in Al were 36 to 70% too weak. Differences between like cases had 13 of 16 signs right, but a median error of 53%, where 50% was allowed. That covers only the hosts Al, Fe, Ni, Cu, Ag, Ta and W. In a test with embedded-atom potentials, this cell bound a vacancy 16% more strongly in Al and 26% more strongly in Cu than a cell over twice as wide. In 5 DFT repeats, a line at least half as long again changed the binding by 0.015 eV (3%) on average. In 11 random cases, a search twice as wide and from another seed changed none by over 0.03 eV (3%). On nine bindings in Al, Cu, Mo and W, eight of them in smaller cells, r²SCAN in VASP differed by 0.012 eV (2%) on average, and by at most 0.035 eV (9%). On 27 in Al, Nb and Ta it differed by 0.029 eV (4%) on average, and most for Fe, whose moments differed too: by 0.12 eV (14%) in Ta, and by 0.23 eV in Nb, where our DFT code found no binding. In 58 tests of r²SCAN, PBEsol and RPBE on small cells, these settings gave forces within 0.5% of those at 600 eV with the default cores.", "doubts": ["Some of these results are doubtful; see the notes after them."], "binding_energy_eV": {"PBEsol": 0.01, "r²SCAN": 0.02, "RPBE": 0.02}, "agreement": "At least one is within 0.03 eV of zero, so the sign is unsure. They span 0.01 eV, or 60% of their mean size.", "by_place": {"about": "PBEsol's binding at each unlike place that it relaxed, on the relaxations' mesh, plus the finer meshes' change of the best place's binding. So the other rows can be 0.1 eV off.", "columns": ["x from the core's middle (Å)", "y", "the clean site's volume (% over the crystal's)", "nearest atoms", "binding (eV)"], "rows": [[-5.5, -0.9, -1.3, "11 Au at 2.72–2.88 Å", 0.01], [15.3, -0.4, 0.0, "12 Au at 2.83–2.87 Å", 0.01, "between the dislocations"], [-4.2, -0.9, -1.4, "11 Au at 2.73–2.88 Å", 0.0], [0.0, -0.9, -1.0, "12 Au at 2.73–2.97 Å", -0.01], [-1.4, -0.9, -1.1, "12 Au at 2.73–3.10 Å", -0.02], [-4.7, 1.6, 5.3, "13 Au at 2.77–3.41 Å", -0.24]]}, "structures_in_PBEsol": {"about": "Of the main states. Atoms are given in Å from the guest, with z along the line, and at the core y normal to {111}. The crystal's nearest neighbours are 2.89 Å apart. A Löwdin charge depends on its basis, and suits only a comparison of the two places.", "clean_core": {"atoms_unlike_the_crystal's_by_common_neighbour_analysis_in_5.00_ang_of_line": {"hcp": 10, "other": 9}}, "at_the_core": {"ang_from_the_core's_middle": 5.6, "side": "the extra half-plane's (compressed)", "clean_site's_Voronoi_volume_percent_over_the_crystal's": -1.3, "nearest_atoms": "11 Au at 2.72–2.88 Å", "ang_off_its_site": 0.05, "host_atoms_that_moved_over_0.3_bonds": 0, "Lowdin_charge_e": -0.26, "moment_added_to_the_cell_muB": 0.0, "atoms": ["Ir 0.00 0.00 0.00", "Au 2.72 0.03 -0.13", "Au -2.74 0.19 0.11", "Au 1.37 0.03 2.40", "Au -0.74 2.42 1.12", "Au -1.37 0.11 -2.41", "Au 0.74 2.38 -1.28", "Au 1.28 -2.37 -0.85", "Au -1.52 -2.27 -0.78", "Au -0.12 -2.34 1.66", "Au -1.36 0.08 2.53", "Au 1.36 -0.01 -2.54", "Au 2.37 2.43 1.27", "Au -2.32 2.55 -1.41", "Au 2.70 -2.41 1.61", "Au -2.94 -2.23 1.75", "Au -0.13 -2.37 -3.34"]}, "in_the_perfect_crystal": {"nearest_atoms": "12 Au at 2.85–2.86 Å", "ang_off_its_site": 0.0, "host_atoms_that_moved_over_0.3_bonds": 0, "Lowdin_charge_e": -0.24, "moment_added_to_the_cell_muB": 0.0, "atoms": ["Ir 0.00 0.00 0.00", "Au 0.00 -2.33 1.64", "Au 1.42 -2.33 -0.83", "Au 2.85 0.00 0.00", "Au 0.00 2.33 -1.64", "Au -2.85 0.00 0.00", "Au -1.43 -2.33 -0.83", "Au -1.42 2.33 0.83", "Au -1.43 0.00 2.47", "Au 1.42 0.00 2.47", "Au -1.42 0.00 -2.47", "Au 1.43 2.33 0.83", "Au 1.43 0.00 -2.47", "Au 2.90 -2.37 1.67", "Au -2.90 2.37 -1.67", "Au -2.90 -2.37 1.67", "Au 2.90 2.37 -1.67", "Au 0.00 2.37 3.35", "Au 0.00 -2.36 -3.36"]}}, "notes_on_the_results": {"doubts": ["The defect is hardly bound or is repelled, so the value is only that of the best place tried, 6 Å from the core's middle, and would tend to zero farther out."]}, "run_times": ["PBEsol relaxation of the host alone in the dipole's cell, with a search for lower electronic states, in our DFT code (744 atoms): 308 s on one H100.", "a search of a defect's sites and shapes, with the learned potential PET-MAD, 2 runs (288 to 744 atoms): 140 to 214 s each on 16 vCPUs (AMD EPYC 9755).", "PBEsol relaxation of the defect in the dipole's cell, with a search for lower electronic states, in our DFT code, 6 runs (744 atoms): 259 to 281 s each on one H100.", "PBEsol single point of the host alone in the dipole's cell, on a finer mesh, in our DFT code (744 atoms): 249 s on one H100.", "PBEsol single point of the defect in the dipole's cell, on a finer mesh, in our DFT code, 3 runs (744 atoms): 170 to 284 s each on one H100.", "r²SCAN single point of the defect in the dipole's cell, with a search for lower electronic states, in our DFT code (744 atoms): 391 s on one H100.", "r²SCAN single point of the host alone in the dipole's cell, with a search for lower electronic states, in our DFT code (744 atoms): 338 s on one H100.", "RPBE single point of the defect in the dipole's cell, with a search for lower electronic states, in our DFT code (744 atoms): 243 s on one H100.", "RPBE single point of the host alone in the dipole's cell, with a search for lower electronic states, in our DFT code (744 atoms): 200 s on one H100.", "PBEsol relaxation of the host alone in the perfect supercell, with a search for lower electronic states, in our DFT code (288 atoms): 30 s on one H100.", "PBEsol relaxation of the defect in the perfect supercell, with a search for lower electronic states, in our DFT code (288 atoms): 35 s on one H100.", "PBEsol single point of the host alone in the perfect supercell, on a finer mesh, in our DFT code (288 atoms): 30 s on one H100.", "PBEsol single point of the defect in the perfect supercell, on a finer mesh, in our DFT code (288 atoms): 33 s on one H100.", "r²SCAN single point of the defect in the perfect supercell, with a search for lower electronic states, in our DFT code (288 atoms): 50 s on one H100.", "r²SCAN single point of the host alone in the perfect supercell, with a search for lower electronic states, in our DFT code (288 atoms): 42 s on one H100.", "RPBE single point of the defect in the perfect supercell, with a search for lower electronic states, in our DFT code (288 atoms): 33 s on one H100.", "RPBE single point of the host alone in the perfect supercell, with a search for lower electronic states, in our DFT code (288 atoms): 31 s on one H100."]}